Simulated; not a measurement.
{"material": "P6₃mc CdSe(10-10) on Pm-3m CsAu(110)", "family": "junctions of semiconductors and insulators", "design": {"substrate": "CsAu", "film": "CdSe", "fit": 1}, "method": "One abrupt interface between two stoichiometric slabs in vacuum, at 0 K, with the film strained to the substrate. Indices are on the axes of each space group's standard setting. Each crystal was relaxed beforehand in r²SCAN+rVV10 in VASP. The learned potential PET-MAD ranked its faces and endings, and with D3 chose the arrangement, and but for magnetic metals and some other magnets set the film's thinning and inner displacements and each slab's far face, which DFT holds as they are. r²SCAN+rVV10 in our DFT code (PAW, 480 eV, dipole correction) relaxed up to 6 Å on each side of the interface, and the same atoms of each slab alone, for up to three pairs of endings. The values are those of the pair with the highest work of separation less the cost of its two cuts, which is the potential's less what the bare slabs gain in DFT. Band edges are those of the unstrained bulk crystals in HSE06, plus any spin–orbit shift from r²SCAN in VASP, lined up by the atoms' potentials in each slab's middle, and followed to the interface along any field there.", "check_against_measurements": {"summary": "The valence offsets were compared with published measurements on 103 pairs, whatever face was measured, and the conduction offsets on 40, many of them derived from measured gaps. They were 0.91 and 0.93 eV off (root mean square). Half of the valence offsets were within 0.38 eV, but 19 missed by over 1 eV, and the worst by 3.9 eV. Sorted afterwards, those with a face that is said to be made neutral by a partly filled plane, or with a warning of a field, did no better than predicting no change, and those with a gap of over 6 eV were about 1.2 eV off. The work and the dipole are unchecked. About a fifth of the library was added after this comparison: most of its magnets, ordered alloys and semimetals, every crystal of over 24 atoms, and those with Pr, Nd or a noble gas.", "properties": {"valence offset": {"bar": "missed, with a mean error in a change of 0.92 eV, against a bar of 0.35 and 1.76 for predicting no change", "least_change_taken_as_resolved": "0.95 eV"}, "conduction offset": {"bar": "missed, with a mean error in a change of 0.70 eV, against a bar of 0.35 and 1.42 for predicting no change", "least_change_taken_as_resolved": "0.95 eV"}}}, "warnings": ["Nothing tests how far the two crystals would react in time, or whether this interface could be grown. Other faces, endings or oxygen contents can give very different values."], "caution": "Some of these results are doubtful; see the notes after them.", "substrate": {"formula": "CsAu", "space_group": "Pm-3m", "lattice_lengths_A": [4.21, 4.21, 4.21], "face": "(110)", "cells_in_the_ending": 1, "outer_planes_before_relaxing": "CsAu, CsAu at 3.0 Å", "on_the_relaxed_bare_face": "each element's outermost atom lies at a depth of 0.0 Å for Cs and 0.2 Å for Au", "hse06_gap_eV": 1.07, "r2scan_rvv10_gap_without_spin_orbit_coupling_eV": 1.21, "spin_orbit_coupling_included": true, "bare_ionisation_energy_eV": 3.42, "bare_electron_affinity_eV": 2.35}, "film": {"formula": "CdSe", "space_group": "P6_3mc", "lattice_lengths_A": [4.328, 4.328, 7.049], "face": "(10-10)", "cells_in_the_ending": 1, "outer_planes_before_relaxing": "CdSe, CdSe at 1.2 Å", "on_the_relaxed_bare_face": "each element's outermost atom lies at a depth of 0.0 Å for Se and 0.9 Å for Cd", "note": "The lattice lengths are the unstrained crystal's, and the bare levels the strained film's.", "hse06_gap_eV": 1.46, "r2scan_rvv10_gap_without_spin_orbit_coupling_eV": 1.08, "spin_orbit_coupling_included": true, "bare_ionisation_energy_eV": 6.22, "bare_electron_affinity_eV": 4.76}, "fit": "5 cells of CdSe(10-10) on 6 of CsAu(110), with [1-21-3] along [001], in 150.4 Å² and 216 atoms; the film is strained by +3.2% and −4.5% in the plane and +0.6% along its normal", "values": {"valence_offset_eV": -0.4, "conduction_offset_eV": -0.02, "work_of_separation_J_per_m2": 0.61, "shortest_distance_across_A": 2.62, "interface_dipole_eV": 2.39, "alignment": "between types I and II, as the two conduction edges are nearly level"}, "standard_errors": {}, "definitions": {"valence_offset_eV": "The film's valence edge less the substrate's.", "conduction_offset_eV": "The film's conduction edge less the substrate's.", "work_of_separation_J_per_m2": "The energy to part the interface into two relaxed slabs, with the film still strained.", "shortest_distance_across_A": "The shortest distance between an atom of the substrate and one of the film.", "interface_dipole_eV": "How far joining raises the film's levels against the substrate's, from where a common vacuum level puts them."}, "search": ["the learned potential PET-MAD, with D3's dispersion, relaxed 32 placings, and has a work of separation of 0.62 J/m² for this one", "CsAu ends, before relaxing and in one cell of its face, in CsAu, CsAu at 3.0 Å", "CdSe ends, before relaxing and in one cell of its face, in CdSe, CdSe at 1.2 Å"], "other_endings": [], "bonding": "shortest distance across 2.62 Å (Cd–Au, the film's atom first); contacts within 1.17 times their covalent radii and 0.7 Å of both atoms' shortest: Cd–Au 3.3 per nm² at 2.62–3.12 Å, Se–Cs 8.0 per nm² at 3.41–4.01 Å, Cd–Cs 3.3 per nm² at 3.92–4.18 Å", "structure": {"cell_A": [[-8.42, 0.0, 0.0], [-4.21, -17.86, 0.0], [0.0, 0.0, 57.6]], "symbols": "Cs Au Cs Au Cs Au Cs Au Cs Au Cs Au Cs Au Cs Au Cs Au Cs Au Cs Au Cs Au Cs Au Cs Au Cs Au Cs Au Cs Au Cs Au Cs Au Cs Au Cs Au Cs Au Cs Au Cs Au Cs Au Cs Au Cs Au Cs Au Cs Au Cs Au Cs Au Cs Au Cs Au Cs Au Cs Au Cs Au Cs Au Cs Au Cs Au Cs Au Cs Au Cs Au Cs Au Cs Au Cs Au Cs Au Cs Au Cs Au Cd Se Cd Se Cd Se Cd Se Cd Se Cd Se Cd Se Cd Se Cd Se Cd Se Cd Se Cd Se Cd Se Cd Se Cd Se Cd Se Cd Se Cd Se Cd Se Cd Se Cd Se Cd Se Cd Se Cd Se Cd Se Cd Se Cd Se Cd Se Cd Se Cd Se Cd Se Cd Se Cd Se Cd Se Cd Se Cd Se Cd Se Cd Se Cd Se Cd Se Cd Se Cd Se Cd Se Cd Se Cd Se Cd Se Cd Se Cd Se Cd Se Cd Se Cd Se Cd Se Cd Se Cd Se Cd Se Cd Se Cd Se Cd Se Cd Se Cd Se", "substrate_atoms": 96, "positions_from_the_learned_potential_A": [[-8.42, -8.93, 6.7], [-6.32, -11.91, 6.88], [-8.42, -11.91, 9.76], [-6.32, -8.93, 9.66], [-8.42, -8.93, 12.68], [-6.31, -11.91, 12.68], [-8.42, -11.91, 15.65], [-6.31, -8.93, 15.65], [-8.42, -8.93, 18.63], [-6.31, -11.91, 18.63], [-8.42, -11.91, 21.61], [-6.31, -8.93, 21.61], [-8.5, -8.77, 24.29], [-6.37, -12.05, 24.52], [-8.46, -12.49, 28.35], [-6.67, -10.24, 26.52], [-8.42, -2.98, 6.7], [-6.32, -5.95, 6.88], [-8.42, -5.95, 9.76], [-6.32, -2.97, 9.66], [-8.42, -2.98, 12.68], [-6.31, -5.95, 12.68], [-8.42, -5.95, 15.65], [-6.31, -2.98, 15.65], [-8.42, -2.98, 18.63], [-6.31, -5.95, 18.63], [-8.42, -5.95, 21.61], [-6.31, -2.98, 21.61], [-8.35, -3.0, 24.83], [-6.31, -5.93, 24.48], [-9.19, -8.07, 27.99], [-8.37, -2.9, 28.49], [-4.21, -8.93, 6.7], [-10.53, -11.91, 6.88], [-4.21, -11.91, 9.76], [-2.11, -8.93, 9.66], [-4.21, -8.93, 12.68], [-10.52, -11.91, 12.68], [-4.21, -11.91, 15.65], [-2.1, -8.93, 15.65], [-4.21, -8.93, 18.63], [-10.52, -11.91, 18.63], [-4.21, -11.91, 21.61], [-2.1, -8.93, 21.61], [-4.19, -8.89, 24.63], [-10.35, -11.87, 24.75], [-3.98, -12.09, 27.69], [-5.17, -8.94, 28.3], [-4.21, -2.98, 6.7], [-2.11, -5.95, 6.88], [-4.21, -5.95, 9.76], [-2.11, -2.97, 9.66], [-4.21, -2.98, 12.68], [-2.1, -5.95, 12.68], [-4.21, -5.95, 15.65], [-2.1, -2.98, 15.65], [-4.21, -2.98, 18.63], [-2.1, -5.95, 18.63], [-4.21, -5.95, 21.61], [-2.1, -2.98, 21.61], [-4.17, -3.04, 24.45], [-2.2, -5.88, 25.13], [-5.33, -5.5, 27.92], [-1.75, -4.79, 27.61], [-8.42, -14.88, 6.7], [-6.32, -17.86, 6.88], [-8.42, -17.86, 9.76], [-6.32, -14.88, 9.66], [-8.42, -14.88, 12.68], [-2.1, 0.0, 12.68], [-4.21, 0.0, 15.65], [-6.31, -14.88, 15.65], [-8.42, -14.88, 18.63], [-2.1, 0.0, 18.63], [-4.21, 0.0, 21.61], [-6.31, -14.88, 21.61], [-8.38, -14.99, 24.56], [-2.03, -0.1, 24.59], [-3.3, -1.21, 27.84], [-6.29, -14.96, 27.28], [-4.21, -14.88, 6.7], [-10.53, -17.86, 6.88], [-4.21, -17.86, 9.76], [-10.53, -14.88, 9.66], [-4.21, -14.88, 12.68], [-6.31, 0.0, 12.68], [0.0, 0.0, 15.65], [-10.52, -14.88, 15.65], [-4.21, -14.88, 18.63], [-6.31, 0.0, 18.63], [0.0, 0.0, 21.61], [-10.52, -14.88, 21.61], [-4.12, -14.95, 24.54], [-6.2, -0.1, 24.78], [-12.14, -17.09, 28.15], [-8.88, -15.86, 27.98], [-11.38, -14.5, 50.03], [-9.35, -15.72, 50.9], [-7.62, -14.26, 49.55], [-5.25, -15.56, 49.38], [-4.6, -16.04, 46.86], [-10.73, -17.36, 46.97], [-8.84, -16.01, 45.68], [-6.56, -17.34, 45.67], [-3.38, -14.22, 43.15], [-9.51, -15.55, 43.16], [-7.58, -14.22, 41.91], [-5.3, -15.55, 41.9], [-4.64, -16.01, 39.38], [-10.77, -17.33, 39.39], [-8.84, -16.01, 38.14], [-6.56, -17.34, 38.13], [-3.38, -14.22, 35.61], [-9.51, -15.55, 35.62], [-7.6, -14.23, 34.42], [-5.3, -15.53, 34.38], [-4.55, -16.14, 31.95], [-10.68, -17.48, 31.76], [-8.65, -16.16, 30.66], [-6.37, -17.44, 30.59], [-1.28, -0.21, 50.03], [-7.66, -1.43, 50.9], [-10.15, -17.83, 49.55], [-3.57, -1.27, 49.38], [-2.91, -1.75, 46.86], [-9.05, -3.07, 46.97], [-7.16, -1.72, 45.68], [-4.88, -3.05, 45.67], [-5.9, -17.8, 43.15], [-7.82, -1.26, 43.16], [-10.11, -17.79, 41.91], [-3.61, -1.26, 41.9], [-2.96, -1.72, 39.38], [-9.09, -3.05, 39.39], [-7.16, -1.72, 38.14], [-4.88, -3.05, 38.13], [-5.9, -17.8, 35.61], [-7.82, -1.26, 35.62], [-10.12, -17.8, 34.36], [-3.63, -1.25, 34.39], [-2.94, -1.74, 31.91], [-9.07, -3.07, 31.99], [-7.03, -2.01, 30.67], [-4.68, -3.13, 30.48], [-3.8, -3.78, 50.03], [-1.77, -5.0, 50.9], [-8.46, -3.55, 49.55], [-6.1, -4.84, 49.38], [-5.44, -5.33, 46.86], [-3.15, -6.64, 46.97], [-1.27, -5.29, 45.68], [-7.4, -6.62, 45.67], [-4.22, -3.51, 43.15], [-1.93, -4.83, 43.16], [-8.42, -3.5, 41.91], [-6.14, -4.84, 41.9], [-5.48, -5.29, 39.38], [-3.19, -6.62, 39.39], [-1.27, -5.29, 38.14], [-7.4, -6.62, 38.13], [-4.22, -3.51, 35.61], [-1.93, -4.83, 35.62], [-8.38, -3.56, 34.46], [-6.09, -4.86, 34.35], [-5.46, -5.3, 31.84], [-3.08, -6.52, 31.72], [-9.59, -5.04, 30.32], [-7.39, -6.61, 30.54], [-6.33, -7.35, 50.03], [-4.3, -8.57, 50.9], [-2.57, -7.12, 49.55], [-8.62, -8.42, 49.38], [-7.96, -8.9, 46.86], [-5.68, -10.21, 46.97], [-3.79, -8.86, 45.68], [-9.93, -10.19, 45.67], [-6.74, -7.08, 43.15], [-4.45, -8.4, 43.16], [-2.53, -7.08, 41.91], [-8.67, -8.41, 41.9], [-8.01, -8.87, 39.38], [-5.72, -10.19, 39.39], [-3.79, -8.86, 38.14], [-9.93, -10.19, 38.13], [-6.74, -7.08, 35.61], [-4.45, -8.4, 35.62], [-2.56, -7.04, 34.29], [-8.69, -8.4, 34.37], [-8.11, -8.8, 31.85], [-5.77, -10.18, 31.84], [-3.79, -8.77, 30.55], [-9.96, -10.23, 30.54], [-8.85, -10.92, 50.03], [-6.82, -12.14, 50.9], [-5.1, -10.69, 49.55], [-11.15, -11.99, 49.38], [-10.49, -12.47, 46.86], [-8.2, -13.79, 46.97], [-6.32, -12.43, 45.68], [-4.04, -13.77, 45.67], [-9.27, -10.65, 43.15], [-6.98, -11.98, 43.16], [-5.06, -10.65, 41.91], [-11.19, -11.98, 41.9], [-10.53, -12.44, 39.38], [-8.24, -13.76, 39.39], [-6.32, -12.43, 38.14], [-4.04, -13.77, 38.13], [-9.27, -10.65, 35.61], [-6.98, -11.98, 35.62], [-5.1, -10.6, 34.38], [-11.23, -11.96, 34.4], [-10.53, -12.38, 31.93], [-8.22, -13.8, 31.84], [-5.88, -12.73, 31.45], [-3.81, -13.95, 30.58]], "relaxed_positions_A": [[-8.42, -8.93, 6.7], [-6.32, -11.91, 6.88], [-8.42, -11.91, 9.76], [-6.32, -8.93, 9.66], [-8.42, -8.93, 12.68], [-6.31, -11.91, 12.68], [-8.42, -11.91, 15.65], [-6.31, -8.93, 15.65], [-8.42, -8.93, 18.63], [-6.31, -11.91, 18.63], [-8.42, -11.91, 21.61], [-6.31, -8.93, 21.61], [-8.49, -8.76, 24.27], [-6.38, -12.05, 24.5], [-8.44, -12.49, 28.31], [-6.7, -10.25, 26.53], [-8.42, -2.98, 6.7], [-6.32, -5.95, 6.88], [-8.42, -5.95, 9.76], [-6.32, -2.97, 9.66], [-8.42, -2.98, 12.68], [-6.31, -5.95, 12.68], [-8.42, -5.95, 15.65], [-6.31, -2.98, 15.65], [-8.42, -2.98, 18.63], [-6.31, -5.95, 18.63], [-8.42, -5.95, 21.61], [-6.31, -2.98, 21.61], [-8.37, -3.0, 24.84], [-6.3, -5.94, 24.5], [-9.23, -8.08, 27.97], [-8.35, -2.92, 28.47], [-4.21, -8.93, 6.7], [-10.53, -11.91, 6.88], [-4.21, -11.91, 9.76], [-2.11, -8.93, 9.66], [-4.21, -8.93, 12.68], [-10.52, -11.91, 12.68], [-4.21, -11.91, 15.65], [-2.1, -8.93, 15.65], [-4.21, -8.93, 18.63], [-10.52, -11.91, 18.63], [-4.21, -11.91, 21.61], [-2.1, -8.93, 21.61], [-4.2, -8.9, 24.64], [-10.31, -11.85, 24.78], [-4.01, -12.1, 27.65], [-5.19, -8.93, 28.26], [-4.21, -2.98, 6.7], [-2.11, -5.95, 6.88], [-4.21, -5.95, 9.76], [-2.11, -2.97, 9.66], [-4.21, -2.98, 12.68], [-2.1, -5.95, 12.68], [-4.21, -5.95, 15.65], [-2.1, -2.98, 15.65], [-4.21, -2.98, 18.63], [-2.1, -5.95, 18.63], [-4.21, -5.95, 21.61], [-2.1, -2.98, 21.61], [-4.18, -3.02, 24.44], [-2.21, -5.86, 25.15], [-5.33, -5.5, 27.92], [-1.77, -4.8, 27.66], [-8.42, -14.88, 6.7], [-6.32, -17.86, 6.88], [-8.42, -17.86, 9.76], [-6.32, -14.88, 9.66], [-8.42, -14.88, 12.68], [-2.1, 0.0, 12.68], [-4.21, 0.0, 15.65], [-6.31, -14.88, 15.65], [-8.42, -14.88, 18.63], [-2.1, 0.0, 18.63], [-4.21, 0.0, 21.61], [-6.31, -14.88, 21.61], [-8.39, -14.98, 24.54], [-2.04, -0.08, 24.63], [-3.3, -1.22, 27.83], [-6.28, -14.99, 27.25], [-4.21, -14.88, 6.7], [-10.53, -17.86, 6.88], [-4.21, -17.86, 9.76], [-10.53, -14.88, 9.66], [-4.21, -14.88, 12.68], [-6.31, 0.0, 12.68], [0.0, 0.0, 15.65], [-10.52, -14.88, 15.65], [-4.21, -14.88, 18.63], [-6.31, 0.0, 18.63], [0.0, 0.0, 21.61], [-10.52, -14.88, 21.61], [-4.14, -14.94, 24.51], [-6.19, -0.08, 24.8], [-12.14, -17.1, 28.12], [-8.84, -15.86, 27.98], [-11.38, -14.51, 50.03], [-9.34, -15.73, 50.9], [-7.62, -14.27, 49.55], [-5.25, -15.57, 49.38], [-4.59, -16.05, 46.86], [-10.73, -17.37, 46.97], [-8.84, -16.02, 45.68], [-6.56, -17.35, 45.67], [-3.37, -14.24, 43.15], [-9.5, -15.56, 43.16], [-7.58, -14.23, 41.91], [-5.29, -15.56, 41.9], [-4.64, -16.02, 39.38], [-10.76, -17.35, 39.39], [-8.84, -16.02, 38.14], [-6.56, -17.35, 38.13], [-3.37, -14.24, 35.61], [-9.5, -15.56, 35.62], [-7.6, -14.24, 34.4], [-5.29, -15.55, 34.39], [-4.56, -16.13, 31.93], [-10.71, -17.48, 31.75], [-8.68, -16.16, 30.65], [-6.39, -17.43, 30.59], [-1.27, -0.22, 50.03], [-7.66, -1.44, 50.9], [-10.14, -17.85, 49.55], [-3.57, -1.28, 49.38], [-2.91, -1.77, 46.86], [-9.04, -3.08, 46.97], [-7.16, -1.73, 45.68], [-4.87, -3.06, 45.67], [-5.9, -17.81, 43.15], [-7.82, -1.27, 43.16], [-10.1, -17.8, 41.91], [-3.61, -1.28, 41.9], [-2.95, -1.73, 39.38], [-9.08, -3.06, 39.39], [-7.16, -1.73, 38.14], [-4.87, -3.06, 38.13], [-5.9, -17.81, 35.61], [-7.82, -1.27, 35.62], [-10.13, -17.81, 34.33], [-3.63, -1.25, 34.41], [-2.94, -1.72, 31.92], [-9.05, -3.04, 31.98], [-7.0, -2.02, 30.61], [-4.65, -3.15, 30.5], [-3.8, -3.79, 50.03], [-1.76, -5.01, 50.9], [-8.46, -3.56, 49.55], [-6.09, -4.86, 49.38], [-5.43, -5.34, 46.86], [-3.15, -6.65, 46.97], [-1.26, -5.3, 45.68], [-7.4, -6.63, 45.67], [-4.21, -3.52, 43.15], [-1.92, -4.84, 43.16], [-8.42, -3.52, 41.91], [-6.14, -4.85, 41.9], [-5.48, -5.31, 39.38], [-3.19, -6.63, 39.39], [-1.26, -5.3, 38.14], [-7.4, -6.63, 38.13], [-4.21, -3.52, 35.61], [-1.92, -4.84, 35.62], [-8.38, -3.57, 34.44], [-6.09, -4.87, 34.36], [-5.48, -5.31, 31.83], [-3.1, -6.53, 31.73], [-9.62, -5.05, 30.36], [-7.42, -6.61, 30.53], [-6.32, -7.36, 50.03], [-4.29, -8.58, 50.9], [-2.57, -7.13, 49.55], [-8.62, -8.43, 49.38], [-7.96, -8.91, 46.86], [-5.67, -10.23, 46.97], [-3.79, -8.87, 45.68], [-9.93, -10.21, 45.67], [-6.74, -7.09, 43.15], [-4.45, -8.42, 43.16], [-2.53, -7.09, 41.91], [-8.66, -8.42, 41.9], [-8.0, -8.88, 39.38], [-5.71, -10.2, 39.39], [-3.79, -8.87, 38.14], [-9.93, -10.21, 38.13], [-6.74, -7.09, 35.61], [-4.45, -8.42, 35.62], [-2.55, -7.06, 34.28], [-8.69, -8.41, 34.38], [-8.11, -8.81, 31.83], [-5.75, -10.16, 31.85], [-3.77, -8.76, 30.46], [-9.95, -10.24, 30.55], [-8.85, -10.94, 50.03], [-6.82, -12.16, 50.9], [-5.09, -10.7, 49.55], [-11.14, -12.0, 49.38], [-10.49, -12.48, 46.86], [-8.2, -13.8, 46.97], [-6.31, -12.45, 45.68], [-4.03, -13.78, 45.67], [-9.27, -10.66, 43.15], [-6.98, -11.99, 43.16], [-5.05, -10.66, 41.91], [-11.19, -11.99, 41.9], [-10.53, -12.45, 39.38], [-8.24, -13.77, 39.39], [-6.31, -12.45, 38.14], [-4.03, -13.78, 38.13], [-9.27, -10.66, 35.61], [-6.98, -11.99, 35.62], [-5.09, -10.61, 34.36], [-11.22, -11.97, 34.41], [-10.55, -12.38, 31.92], [-8.24, -13.8, 31.84], [-5.9, -12.7, 31.46], [-3.84, -13.94, 30.59]], "largest_force_eV_per_A": 0.046}, "notes_on_the_results": {"warnings": ["The joined cell has rearranged, moving an atom of Au in CsAu by 3.2 Å, and another search could end elsewhere."]}, "run_times": ["structure search with the learned potential PET-MAD and D3 (216 atoms): 298 s on 16 vCPUs (Intel Xeon).", "r²SCAN+rVV10 potentials and edges of a bulk crystal in our DFT code, 2 runs (2 to 4 atoms): 4 to 6 s each on 16 vCPUs (AMD EPYC).", "HSE06 band edges of a bulk crystal in our DFT code, 2 runs (2 to 4 atoms): 5 to 26 s each on 16 vCPUs (AMD EPYC, Intel Xeon).", "r²SCAN+rVV10 relaxation of a slab in our DFT code, 3 runs (96 to 216 atoms): 43 to 3,469 s each on 16 vCPUs (AMD EPYC, Intel Xeon).", "r²SCAN+rVV10 single point of a slab in our DFT code (216 atoms): 341 s on 60 vCPUs (AMD EPYC).", "r²SCAN+rVV10 single point of a slab in our DFT code, 2 runs (96 to 120 atoms): 70 to 246 s each on 16 vCPUs (AMD EPYC, Intel Xeon)."]}